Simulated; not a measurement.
{"material": "P6₃/mmc MoS₂(0001) on P4₂/mnm MgF₂(101)", "family": "junctions of semiconductors and insulators", "design": {"substrate": "MgF2", "film": "MoS2", "fit": 1}, "method": "One abrupt interface between two stoichiometric slabs in vacuum, at 0 K, with the film strained to the substrate. Indices are on the axes of each space group's standard setting. Each crystal was relaxed beforehand in r²SCAN+rVV10 in VASP. The learned potential PET-MAD ranked its faces and endings, and with D3 chose the arrangement, and but for magnetic metals and some other magnets set the film's thinning and inner displacements and each slab's far face, which DFT holds as they are. r²SCAN+rVV10 in our DFT code (PAW, 480 eV, dipole correction) relaxed up to 6 Å on each side of the interface, and the same atoms of each slab alone, for up to three pairs of endings. The values are those of the pair with the highest work of separation less the cost of its two cuts, which is the potential's less what the bare slabs gain in DFT. Band edges are those of the unstrained bulk crystals in HSE06, plus any spin–orbit shift from r²SCAN in VASP, lined up by the atoms' potentials in each slab's middle, and followed to the interface along any field there.", "check_against_measurements": {"summary": "The valence offsets were compared with published measurements on 103 pairs, whatever face was measured, and the conduction offsets on 40, many of them derived from measured gaps. They were 0.91 and 0.93 eV off (root mean square). Half of the valence offsets were within 0.38 eV, but 19 missed by over 1 eV, and the worst by 3.9 eV. Sorted afterwards, those with a face that is said to be made neutral by a partly filled plane, or with a warning of a field, did no better than predicting no change, and those with a gap of over 6 eV were about 1.2 eV off. The work and the dipole are unchecked. About a fifth of the library was added after this comparison: most of its magnets, ordered alloys and semimetals, every crystal of over 24 atoms, and those with Pr, Nd or a noble gas.", "properties": {"valence offset": {"bar": "missed, with a mean error in a change of 0.92 eV, against a bar of 0.35 and 1.76 for predicting no change", "least_change_taken_as_resolved": "0.95 eV"}, "conduction offset": {"bar": "missed, with a mean error in a change of 0.70 eV, against a bar of 0.35 and 1.42 for predicting no change", "least_change_taken_as_resolved": "0.95 eV"}}}, "warnings": ["Nothing tests how far the two crystals would react in time, or whether this interface could be grown. Other faces, endings or oxygen contents can give very different values."], "substrate": {"formula": "MgF2", "space_group": "P4_2/mnm", "lattice_lengths_A": [4.586, 4.586, 3.027], "face": "(101)", "cells_in_the_ending": 1, "outer_planes_before_relaxing": "F₂, Mg₂ at 0.8 Å, F₂ at 1.5 Å, F₂ at 2.5 Å", "on_the_relaxed_bare_face": "each element's outermost atom lies at a depth of 0.0 Å for F and 0.8 Å for Mg", "hse06_gap_eV": 9.63, "r2scan_rvv10_gap_without_spin_orbit_coupling_eV": 8.14, "spin_orbit_coupling_included": false, "bare_ionisation_energy_eV": 10.64, "bare_electron_affinity_eV": 1.01}, "film": {"formula": "MoS2", "space_group": "P6_3/mmc", "lattice_lengths_A": [3.175, 3.175, 12.402], "face": "(0001)", "cells_in_the_ending": 1, "outer_planes_before_relaxing": "S, Mo at 1.6 Å", "on_the_relaxed_bare_face": "each element's outermost atom lies at a depth of 0.0 Å for S and 1.6 Å for Mo", "note": "The lattice lengths are the unstrained crystal's, and the bare levels the strained film's.", "hse06_gap_eV": 1.45, "r2scan_rvv10_gap_without_spin_orbit_coupling_eV": 1.01, "spin_orbit_coupling_included": true, "bare_ionisation_energy_eV": 5.63, "bare_electron_affinity_eV": 4.19}, "fit": "6 cells of MoS₂(0001) on 2 of MgF₂(101), with [1-100] along [10-1], in 50.4 Å² and 168 atoms; the film is strained by −0.1% and −3.7% in the plane and +1.5% along its normal", "values": {"valence_offset_eV": 4.94, "conduction_offset_eV": -3.24, "work_of_separation_J_per_m2": 0.29, "shortest_distance_across_A": 2.98, "interface_dipole_eV": -0.06, "alignment": "straddling (type I), with the lower conduction edge in MoS₂ and the higher valence edge in MoS₂"}, "standard_errors": {}, "definitions": {"valence_offset_eV": "The film's valence edge less the substrate's.", "conduction_offset_eV": "The film's conduction edge less the substrate's.", "work_of_separation_J_per_m2": "The energy to part the interface into two relaxed slabs, with the film still strained.", "shortest_distance_across_A": "The shortest distance between an atom of the substrate and one of the film.", "interface_dipole_eV": "How far joining raises the film's levels against the substrate's, from where a common vacuum level puts them."}, "search": ["the learned potential PET-MAD, with D3's dispersion, relaxed 32 placings, and has a work of separation of 0.24 J/m² for this one", "MgF₂ ends, before relaxing and in one cell of its face, in F₂, Mg₂ at 0.8 Å, F₂ at 1.5 Å, F₂ at 2.5 Å", "MoS₂ ends, before relaxing and in one cell of its face, in S, Mo at 1.6 Å"], "other_endings": [], "bonding": "shortest distance across 2.98 Å (S–F, the film's atom first); contacts within 1.17 times their covalent radii and 0.7 Å of both atoms' shortest: none", "structure": {"cell_A": [[0.0, 5.495, 0.0], [-9.173, 0.0, 0.0], [0.0, 0.0, 57.6]], "symbols": "F F Mg Mg F F F F Mg Mg F F F F Mg Mg F F F F Mg Mg F F F F Mg Mg F F F F Mg Mg F F F F Mg Mg F F F F Mg Mg F F F F Mg Mg F F F F Mg Mg F F F F Mg Mg F F F F Mg Mg F F F F Mg Mg F F F F Mg Mg F F F F Mg Mg F F F F Mg Mg F F S Mo S S Mo S S Mo S S Mo S S Mo S S Mo S S Mo S S Mo S S Mo S S Mo S S Mo S S Mo S S Mo S S Mo S S Mo S S Mo S S Mo S S Mo S S Mo S S Mo S S Mo S S Mo S S Mo S S Mo S", "substrate_atoms": 96, "positions_from_the_learned_potential_A": [[-3.21, 5.0, 6.97], [-3.68, 2.26, 6.97], [-4.46, 0.72, 7.75], [-2.42, 3.47, 7.75], [-1.4, 1.84, 8.42], [-0.9, 4.58, 8.42], [-3.2, 3.35, 9.54], [-3.68, 0.6, 9.54], [-4.61, 4.5, 10.26], [-2.27, 1.75, 10.25], [-1.4, 0.16, 11.02], [-0.9, 2.9, 11.02], [-3.2, 1.68, 12.03], [-3.68, 4.43, 12.03], [-4.59, 2.84, 12.79], [-2.29, 0.09, 12.79], [-1.39, 4.0, 13.56], [-0.9, 1.25, 13.56], [-3.2, 0.01, 14.56], [-3.68, 2.76, 14.56], [-4.59, 1.17, 15.32], [-2.29, 3.92, 15.32], [-1.39, 2.33, 16.09], [-0.9, 5.08, 16.09], [-3.2, 3.84, 17.08], [-3.68, 1.1, 17.08], [-4.59, 5.0, 17.85], [-2.29, 2.25, 17.85], [-1.39, 0.66, 18.61], [-0.9, 3.41, 18.61], [-3.2, 2.18, 19.61], [-3.68, 4.92, 19.61], [-4.59, 3.33, 20.37], [-2.29, 0.59, 20.37], [-1.41, 4.48, 21.14], [-0.89, 1.73, 21.14], [-3.19, 0.53, 22.15], [-3.7, 3.28, 22.16], [-4.57, 1.67, 22.91], [-2.32, 4.42, 22.91], [-1.41, 2.82, 23.62], [-0.9, 0.07, 23.61], [-3.18, 4.34, 24.76], [-3.7, 1.6, 24.74], [-4.69, 5.46, 25.42], [-2.18, 2.7, 25.41], [-1.42, 1.13, 26.16], [-0.88, 3.88, 26.16], [-7.79, 5.0, 6.97], [-8.26, 2.26, 6.97], [-9.04, 0.72, 7.75], [-7.01, 3.47, 7.75], [-5.99, 1.84, 8.42], [-5.48, 4.58, 8.42], [-7.78, 3.35, 9.54], [-8.27, 0.6, 9.54], [-0.02, 4.5, 10.26], [-6.86, 1.75, 10.25], [-5.98, 0.16, 11.02], [-5.48, 2.9, 11.02], [-7.78, 1.68, 12.03], [-8.27, 4.43, 12.03], [0.0, 2.84, 12.79], [-6.88, 0.09, 12.79], [-5.97, 4.0, 13.56], [-5.49, 1.25, 13.56], [-7.78, 0.01, 14.56], [-8.27, 2.76, 14.56], [0.0, 1.17, 15.32], [-6.88, 3.92, 15.32], [-5.97, 2.33, 16.09], [-5.49, 5.08, 16.09], [-7.78, 3.84, 17.08], [-8.27, 1.1, 17.08], [0.0, 5.0, 17.85], [-6.88, 2.25, 17.85], [-5.97, 0.66, 18.61], [-5.49, 3.41, 18.61], [-7.78, 2.18, 19.61], [-8.27, 4.92, 19.61], [0.0, 3.33, 20.37], [-6.88, 0.59, 20.37], [-5.99, 4.48, 21.14], [-5.48, 1.74, 21.14], [-7.77, 0.53, 22.16], [-8.28, 3.28, 22.15], [-9.15, 1.68, 22.91], [-6.9, 4.42, 22.91], [-5.99, 2.82, 23.62], [-5.48, 0.07, 23.63], [-7.78, 4.35, 24.74], [-8.29, 1.59, 24.76], [-0.13, 5.44, 25.4], [-6.78, 2.71, 25.41], [-5.96, 1.19, 26.17], [-5.52, 3.94, 26.17], [-8.17, 4.47, 50.63], [-6.65, 5.39, 49.06], [-8.17, 4.47, 47.49], [-6.63, 5.39, 44.44], [-8.16, 4.46, 42.87], [-6.63, 5.39, 41.3], [-8.16, 4.47, 38.15], [-6.63, 5.39, 36.58], [-8.16, 4.47, 35.0], [-6.59, 5.4, 31.99], [-8.12, 4.47, 30.42], [-6.6, 5.39, 28.85], [-2.06, 4.47, 50.63], [-0.53, 5.39, 49.06], [-2.06, 4.47, 47.49], [-0.52, 5.39, 44.44], [-2.05, 4.46, 42.87], [-0.52, 5.39, 41.3], [-2.05, 4.47, 38.15], [-0.52, 5.39, 36.58], [-2.05, 4.47, 35.0], [-0.49, 5.4, 31.98], [-2.02, 4.47, 30.4], [-0.47, 5.4, 28.84], [-0.53, 1.72, 50.63], [-8.17, 2.64, 49.06], [-0.53, 1.72, 47.49], [-8.16, 2.64, 44.44], [-0.52, 1.71, 42.87], [-8.16, 2.64, 41.3], [-0.52, 1.72, 38.15], [-8.16, 2.65, 36.58], [-0.52, 1.72, 35.0], [-8.13, 2.65, 31.99], [-0.49, 1.73, 30.4], [-8.12, 2.65, 28.83], [-5.12, 4.47, 50.63], [-3.59, 5.39, 49.06], [-5.12, 4.47, 47.49], [-3.58, 5.39, 44.44], [-5.11, 4.46, 42.87], [-3.58, 5.39, 41.3], [-5.11, 4.47, 38.15], [-3.58, 5.39, 36.58], [-5.11, 4.47, 35.0], [-3.54, 5.4, 31.99], [-5.06, 4.46, 30.41], [-3.55, 5.4, 28.82], [-3.59, 1.72, 50.63], [-2.06, 2.64, 49.06], [-3.59, 1.72, 47.49], [-2.05, 2.64, 44.44], [-3.58, 1.71, 42.87], [-2.05, 2.64, 41.3], [-3.58, 1.72, 38.15], [-2.05, 2.65, 36.58], [-3.58, 1.72, 35.0], [-2.02, 2.65, 31.98], [-3.54, 1.72, 30.41], [-2.03, 2.65, 28.84], [-6.64, 1.72, 50.63], [-5.12, 2.64, 49.06], [-6.65, 1.72, 47.49], [-5.11, 2.64, 44.44], [-6.63, 1.71, 42.87], [-5.11, 2.64, 41.3], [-6.63, 1.72, 38.15], [-5.11, 2.65, 36.58], [-6.63, 1.72, 35.0], [-5.06, 2.65, 31.99], [-6.59, 1.72, 30.42], [-5.06, 2.64, 28.85]], "relaxed_positions_A": [[-3.21, 5.0, 6.97], [-3.68, 2.26, 6.97], [-4.46, 0.72, 7.75], [-2.42, 3.47, 7.75], [-1.4, 1.84, 8.42], [-0.9, 4.58, 8.42], [-3.2, 3.35, 9.54], [-3.68, 0.6, 9.54], [-4.61, 4.5, 10.26], [-2.27, 1.75, 10.25], [-1.4, 0.16, 11.02], [-0.9, 2.9, 11.02], [-3.2, 1.68, 12.03], [-3.68, 4.43, 12.03], [-4.59, 2.84, 12.79], [-2.29, 0.09, 12.79], [-1.39, 4.0, 13.56], [-0.9, 1.25, 13.56], [-3.2, 0.01, 14.56], [-3.68, 2.76, 14.56], [-4.59, 1.17, 15.32], [-2.29, 3.92, 15.32], [-1.39, 2.33, 16.09], [-0.9, 5.08, 16.09], [-3.2, 3.84, 17.08], [-3.68, 1.1, 17.08], [-4.59, 5.0, 17.85], [-2.29, 2.25, 17.85], [-1.39, 0.66, 18.61], [-0.9, 3.41, 18.61], [-3.2, 2.18, 19.61], [-3.68, 4.92, 19.61], [-4.59, 3.33, 20.37], [-2.29, 0.59, 20.37], [-1.41, 4.48, 21.14], [-0.89, 1.73, 21.14], [-3.18, 0.53, 22.16], [-3.7, 3.28, 22.16], [-4.57, 1.68, 22.92], [-2.31, 4.42, 22.92], [-1.41, 2.82, 23.63], [-0.89, 0.07, 23.62], [-3.17, 4.34, 24.77], [-3.7, 1.6, 24.75], [-4.69, 5.46, 25.43], [-2.17, 2.69, 25.42], [-1.42, 1.13, 26.17], [-0.87, 3.87, 26.17], [-7.79, 5.0, 6.97], [-8.26, 2.26, 6.97], [-9.04, 0.72, 7.75], [-7.01, 3.47, 7.75], [-5.99, 1.84, 8.42], [-5.48, 4.58, 8.42], [-7.78, 3.35, 9.54], [-8.27, 0.6, 9.54], [-0.02, 4.5, 10.26], [-6.86, 1.75, 10.25], [-5.98, 0.16, 11.02], [-5.48, 2.9, 11.02], [-7.78, 1.68, 12.03], [-8.27, 4.43, 12.03], [0.0, 2.84, 12.79], [-6.88, 0.09, 12.79], [-5.97, 4.0, 13.56], [-5.49, 1.25, 13.56], [-7.78, 0.01, 14.56], [-8.27, 2.76, 14.56], [0.0, 1.17, 15.32], [-6.88, 3.92, 15.32], [-5.97, 2.33, 16.09], [-5.49, 5.08, 16.09], [-7.78, 3.84, 17.08], [-8.27, 1.1, 17.08], [0.0, 5.0, 17.85], [-6.88, 2.25, 17.85], [-5.97, 0.66, 18.61], [-5.49, 3.41, 18.61], [-7.78, 2.18, 19.61], [-8.27, 4.92, 19.61], [0.0, 3.33, 20.37], [-6.88, 0.59, 20.37], [-5.99, 4.48, 21.14], [-5.47, 1.73, 21.14], [-7.76, 0.53, 22.16], [-8.28, 3.28, 22.16], [-9.15, 1.68, 22.92], [-6.89, 4.43, 22.92], [-6.0, 2.82, 23.63], [-5.47, 0.07, 23.63], [-7.77, 4.35, 24.75], [-8.29, 1.59, 24.76], [-0.12, 5.44, 25.42], [-6.78, 2.71, 25.42], [-5.96, 1.18, 26.18], [-5.51, 3.93, 26.18], [-8.14, 4.45, 50.72], [-6.62, 5.37, 49.15], [-8.14, 4.45, 47.57], [-6.6, 5.37, 44.52], [-8.13, 4.44, 42.95], [-6.6, 5.37, 41.38], [-8.13, 4.45, 38.23], [-6.6, 5.37, 36.66], [-8.13, 4.45, 35.09], [-6.6, 5.37, 31.96], [-8.13, 4.44, 30.38], [-6.61, 5.36, 28.81], [-2.03, 4.45, 50.72], [-0.5, 5.37, 49.15], [-2.03, 4.45, 47.57], [-0.49, 5.37, 44.52], [-2.02, 4.44, 42.95], [-0.49, 5.37, 41.38], [-2.02, 4.45, 38.23], [-0.49, 5.37, 36.66], [-2.02, 4.45, 35.09], [-0.49, 5.37, 31.95], [-2.02, 4.45, 30.37], [-0.47, 5.37, 28.81], [-0.5, 1.7, 50.72], [-8.14, 2.63, 49.15], [-0.5, 1.7, 47.57], [-8.13, 2.62, 44.52], [-0.49, 1.69, 42.95], [-8.13, 2.62, 41.38], [-0.49, 1.7, 38.23], [-8.13, 2.63, 36.66], [-0.49, 1.7, 35.09], [-8.13, 2.62, 31.95], [-0.49, 1.7, 30.37], [-8.12, 2.62, 28.79], [-5.08, 4.45, 50.72], [-3.56, 5.37, 49.15], [-5.09, 4.45, 47.57], [-3.55, 5.37, 44.52], [-5.08, 4.44, 42.95], [-3.55, 5.37, 41.38], [-5.07, 4.45, 38.23], [-3.55, 5.37, 36.66], [-5.08, 4.45, 35.09], [-3.54, 5.37, 31.95], [-5.07, 4.44, 30.38], [-3.55, 5.37, 28.79], [-3.56, 1.7, 50.72], [-2.03, 2.63, 49.15], [-3.56, 1.7, 47.57], [-2.02, 2.62, 44.52], [-3.55, 1.69, 42.95], [-2.02, 2.62, 41.38], [-3.55, 1.7, 38.23], [-2.02, 2.63, 36.66], [-3.55, 1.7, 35.09], [-2.01, 2.63, 31.95], [-3.55, 1.7, 30.38], [-2.03, 2.63, 28.8], [-6.61, 1.7, 50.72], [-5.09, 2.63, 49.15], [-6.61, 1.7, 47.57], [-5.07, 2.62, 44.52], [-6.6, 1.69, 42.95], [-5.08, 2.62, 41.38], [-6.6, 1.7, 38.23], [-5.08, 2.63, 36.66], [-6.6, 1.7, 35.09], [-5.07, 2.62, 31.96], [-6.6, 1.69, 30.38], [-5.07, 2.62, 28.82]], "largest_force_eV_per_A": 0.051}, "run_times": ["structure search with the learned potential PET-MAD and D3 (168 atoms): 196 s on 16 vCPUs (AMD EPYC).", "r²SCAN+rVV10 potentials and edges of a bulk crystal in our DFT code, 2 runs (6 atoms): 3 to 5 s each on 16 vCPUs (AMD EPYC, Intel Xeon).", "HSE06 band edges of a bulk crystal in our DFT code, 2 runs (6 atoms): 5 to 6 s each on 16 vCPUs (AMD EPYC, Intel Xeon).", "r²SCAN+rVV10 relaxation of a slab in our DFT code, 3 runs (72 to 168 atoms): 46 to 531 s each on 16 vCPUs (AMD EPYC).", "r²SCAN+rVV10 single point of a slab in our DFT code, 3 runs (72 to 168 atoms): 30 to 125 s each on 16 vCPUs (AMD EPYC)."]}